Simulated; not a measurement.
{"formula": "Rb3Lu(BO3)2", "space_group": "P-3m1", "property": "band gap", "method": {"name": "HSE06, without phonons or spin–orbit coupling, but for the values that name the coupling", "program": "dft", "known_error": "In our tests on crystals other than halides to which it gave 4 to 6 eV, HSE06 missed 14 measured band gaps by 0.4 eV on average, nearly always too narrow, and 28 edges of absorption by as much, either way."}, "values": {"band_gap_eV": 4.35, "gap_type": "direct", "valence_top_at": "Γ", "conduction_bottom_at": "Γ", "least_direct_gap_eV": 4.35, "band_gap_with_spin_orbit_eV": 4.35}, "structure": {"cell": {"a": 5.555, "c": 7.04}, "sites": [["Rb", "1a", 0, 0, 0], ["Rb", "2d", "1/3", "2/3", 0.2419], ["Lu", "1b", 0, 0, 0.5], ["B", "2d", "1/3", "2/3", 0.6841], ["O", "6i", 0.1891, 0.8109, 0.6852]], "relaxed_in": "r²SCAN", "starting_structure": "a guess, made by putting other elements into another crystal's structure, and relaxing or resizing it with learned potentials"}, "ground_state": {"method": "r²SCAN", "program": "dft", "energy_above_hull_meV_per_atom": 0, "band_gap_eV": 3.28, "magnetic_order": "none"}, "notes_on_the_results": {"notes": ["Spin–orbit coupling doesn't change the gap in r²SCAN on this structure, and so is taken not to change HSE06's."]}, "run_times": {"this_property": ["HSE06 single point with band energies (12 atoms, 36 k-points, bands at 2 k-points): 14 s on 16 vCPUs (Intel Xeon).", "r²SCAN+SOC single point with band energies (12 atoms, 4×4×4 k-mesh, with a search for the band edges over many further k-points): 8 s on 16 vCPUs (AMD EPYC).", "Together these used 5.9 vCPU-minutes.", "Of these, the runs added for a study of the band edges with spin–orbit coupling (methods run: r²SCAN+SOC) used 2.1 vCPU-minutes.", "A calculation may also rest on runs that weren't added for it."]}}